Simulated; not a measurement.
{"material": "P-3m1 Bi₄GeTe₇(0001) on I4/mmm Li₂CN₂(100)", "family": "junctions of semiconductors and insulators", "design": {"substrate": "Li2CN2", "film": "Bi4GeTe7", "fit": 1}, "method": "Our DFT code. r²SCAN+rVV10 with PAW at 480 eV and a dipole correction, on two stoichiometric slabs that meet at one interface, in vacuum. A metal's slab is about 12 Å thick, and another's about 18 to 22 Å, or less in the densest crystals. The learned potential PET-MAD, with D3, thins the strained film, relaxes each slab's far face, and searches the placings of a few stored endings. It moves a magnetic metal, and some other magnets, only as a whole, and those thin as a usual metal does. For up to three pairs of endings, DFT then relaxes up to 6 Å on each side of the interface, with the rest of the film rigid, and the same atoms of each slab alone. The values are those of the pair with the highest work of separation less the cost of its two cuts, which is the potential's less what the bare slabs gain in DFT. Band edges are the unstrained bulk crystals' in HSE06, plus spin–orbit shifts from r²SCAN in VASP where an element is as heavy as Cu (in a magnet, only with Se, Br, Te or I). They are lined up by the atoms' potentials in each slab's middle, and followed to the interface along any field there. Where a metal's carriers enter r²SCAN's own bands, they are read just behind the relaxed atoms. The crystals were relaxed once beforehand in VASP's r²SCAN+rVV10, and PET-MAD ranked their faces.", "check_against_measurements": {"summary": "The valence offsets were compared with published measurements on 103 pairs, whatever face was measured, and the conduction offsets on 40, many of them derived from measured gaps. They were 0.91 and 0.93 eV off (root mean square). Half of the valence offsets were within 0.38 eV, but 19 missed by over 1 eV, and the worst by 3.9 eV. Sorted afterwards, those with a face that is said to be made neutral by a partly filled plane, or with a warning of a field, did no better than predicting no change, and those with a gap of over 6 eV were about 1.2 eV off. The work and the dipole are unchecked. About a fifth of the library was added after this comparison: most of its magnets, ordered alloys and semimetals, every crystal of over 24 atoms, and those with Pr, Nd or a noble gas.", "properties": {"valence offset": {"bar": "missed, with a mean error in a change of 0.92 eV, against a bar of 0.35 and 1.76 for predicting no change", "least_change_taken_as_resolved": "0.95 eV"}, "conduction offset": {"bar": "missed, with a mean error in a change of 0.70 eV, against a bar of 0.35 and 1.42 for predicting no change", "least_change_taken_as_resolved": "0.95 eV"}}}, "known_limit": "Our DFT code often warns that a k-mesh, which is shifted off Γ, lacks the crystal's symmetry. For 107 bulk crystals with that warning, the HSE06 gaps were within 0.1 eV of VASP's. Its effect on the slabs is untested.", "no_result": "The band edges of bulk Bi₄GeTe₇ couldn't be calculated, so no DFT was run on the interface. The electrons did not reach self-consistency.", "run_times": ["r²SCAN+rVV10 potentials and edges of a bulk crystal in our DFT code, 2 runs (5 to 12 atoms): 3 to 7 s each on 16 vCPUs (AMD EPYC).", "HSE06 band edges of a bulk crystal in our DFT code, 2 runs (5 to 12 atoms): 5 to 29 s each on 16 vCPUs (AMD EPYC).", "a step, with no result: 416 s on 16 vCPUs (AMD EPYC).", "structure search with the learned potential PET-MAD and D3 (148 atoms): 463 s on 16 vCPUs (AMD EPYC)."]}